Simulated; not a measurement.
{"series": "Mo clusters on W(110), with half a layer of O in threefold hollows (2×1)", "what_changes": "the number of atoms", "about": "These values are gathered from the members' own records, and the series may have further members that aren't given here. A pair of members is compared in the methods that have both. The methods disagree on it if two put it in opposite orders, each by more than any stated margin, and it's otherwise too close to tell if one is within that margin. Signs are counted likewise. A percentage is null where the mean size is within the margin. Agreement between methods doesn't show that they're right.", "quantities": [{"quantity": "energy per atom over the bulk metal, in eV", "methods_and_checks": ["Slab DFT in our DFT code, on the lowest flat and heaped clusters that a search with learned potentials and DFT found. Each semilocal method relaxed those, and any hybrid's or VASP's values are single points. A positive binding is a gain. One that breaks or much stretches a bond of the slab counts as reacted, and is used only where no other was found, or where most clusters react. A cluster is heaped if an atom sits on top of others, or stands over 1.2 Å above one and clearly further from the slab, so an upright one counts. Any other is called flat, and can be tilted, puckered or even three-dimensional. Either may be a saddle. This method missed our own marks against measurements. In r²SCAN+rVV10, dimers' binding on metals had a median error of 47% (0.09 eV; always guessing the measured median gives 34%), too strong in 6 of 14, with the right sign in 10 of 11 changes over 0.1 eV. Lone atoms' binding, nearly all on metals, had a median error of 26% (0.53 eV; always guessing the measured median gives 15%), too strong in 21 of 26, with the right sign in 48 of 62 changes over 0.1 eV. Whether the flat cluster of six is the lower gave the observed wetting in 50 of 59 pairs, and wrongly said 'wets' in 9 and 'does not wet' in 0, while guessing that metals alone are wetted gets 50. No nitride, silica or passivated face was among these. The search can miss a form's lowest cluster, and the slab, its mesh or a sheet's cell can be too small. A search of twice the effort from another seed, on 25 random pairs whose surface mostly stays intact, ended over 0.1 eV lower for 8 of 129 structures and as much higher for 1 (by at most 1.2 eV, or 11% of that one's binding against free atoms). It found 6 forms that the first hadn't, and missed 3. With a denser mesh (and a metal one layer thicker) or a wider sheet, the binding per atom of 12 clusters of four against free atoms moved by at most 0.09 eV (2%). Heaped less flat moved by at most 0.11 eV (10% of its mean size), but for one case whose new search missed the lowest heap, by 2.0 eV."], "members": [{"member": "2 atoms", "note": "The surface reacts, and a lower structure may well have been missed.", "r²SCAN+rVV10": 1.0, "RPBE": 0.74, "PBEsol": 1.01}, {"member": "3 atoms", "note": "The surface reacts, and a lower structure may well have been missed.", "r²SCAN+rVV10": 0.87, "RPBE": 0.72, "PBEsol": 0.86}], "agreement": {"margin": 0.04, "all methods": {"on_each_member's_sign": {"agree": 2, "disagree": 0}, "on_each_pair's_order": {"agree": 0, "disagree": 0, "too_close_to_tell": 1}}, "RPBE against r²SCAN+rVV10": {"on_each_member's_sign": {"agree": 2, "disagree": 0}, "on_each_pair's_order": {"agree": 0, "disagree": 0, "too_close_to_tell": 1}, "mean_difference": -0.205, "mean_absolute_difference_as_percent_of_the_mean_size": 21.9, "mean_absolute_difference_in_changes_between_members_as_percent_of_their_mean_size": 84.6}, "PBEsol against r²SCAN+rVV10": {"on_each_member's_sign": {"agree": 2, "disagree": 0}, "on_each_pair's_order": {"agree": 1, "disagree": 0}, "mean_difference": 0.0, "mean_absolute_difference_as_percent_of_the_mean_size": 1.1, "mean_absolute_difference_in_changes_between_members_as_percent_of_their_mean_size": 15.4}}}]}